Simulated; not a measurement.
{"formula": "SrBiCuS3", "space_group": "Pnma", "property": "infrared spectrum", "method": {"name": "r²SCAN, from the harmonic vibrations at Γ and the Born charges", "program": "dft", "known_error": "In our tests of r²SCAN on 200 measured infrared and Raman lines of 41 crystals, half of the frequencies were within 1.6% and nine in ten within 7%, soft ones worst, but no intensity was compared with a measurement."}, "notes": ["By symmetry, the optical modes are 12Ag + 6B1g + 12B2g + 6B3g, seen in Raman spectra alone; 11B1u + 5B2u + 11B3u, seen in infrared spectra alone; and 6Au, seen in neither.", "Only a few kinds of bond are examined in naming a mode's motion, so it may also stretch others.", "The lines are at their harmonic, transverse frequencies. Stability away from Γ wasn't calculated. Intensities are areas, averaged over directions and for a mole of the formula as it's written. A relative one has the largest as 100, and is null where symmetry forbids the line. Brackets give the direction of the field that is absorbed. Only the main shares of the kinetic energy are given.", "The values leave out spin–orbit coupling.", "The remaining notes are on the crystal's structure and ground state.", "r²SCAN puts Cu's and Ag's filled d levels too high, so such a compound's gap is typically 0.6 to 1.1 eV too narrow, and can close.", "With spin–orbit coupling a gap in r²SCAN is usually too narrow, so it needn't be nearer the real one than the gap without."], "values": {"infrared_active_lines": 27, "strongest_line_cm-1": 132, "its_intensity_km_per_mol": 737, "total_intensity_km_per_mol": 2865, "highest_polar_longitudinal_frequency_cm-1": 299, "lines": [{"frequency_cm-1": 32, "symmetry": "B3g", "relative_intensity": null, "raman_active": true, "kinetic_energy": "Bi 96%"}, {"frequency_cm-1": 33, "symmetry": "B1g", "relative_intensity": null, "raman_active": true, "kinetic_energy": "Bi 98%"}, {"frequency_cm-1": 33, "symmetry": "Au", "relative_intensity": null, "raman_active": false, "kinetic_energy": "Bi 96%"}, {"frequency_cm-1": 47, "symmetry": "B2u (∥ b)", "relative_intensity": 35, "raman_active": false, "kinetic_energy": "Bi 54%, Sr 19%, S 16%"}, {"frequency_cm-1": 49, "symmetry": "Ag", "relative_intensity": null, "raman_active": true, "kinetic_energy": "Bi 71%, Cu 17%"}, {"frequency_cm-1": 51, "symmetry": "B3u (∥ a)", "relative_intensity": 0, "raman_active": false, "kinetic_energy": "Bi 72%, Sr 17%"}, {"frequency_cm-1": 56, "symmetry": "B2g", "relative_intensity": null, "raman_active": true, "kinetic_energy": "Bi 75%, Sr 15%"}, {"frequency_cm-1": 57, "symmetry": "Ag", "relative_intensity": null, "raman_active": true, "kinetic_energy": "Bi 64%, Sr 22%"}, {"frequency_cm-1": 60, "symmetry": "B1u (∥ c)", "relative_intensity": 2, "raman_active": false, "kinetic_energy": "Bi 52%, Sr 26%"}, {"frequency_cm-1": 64, "symmetry": "Ag", "relative_intensity": null, "raman_active": true, "kinetic_energy": "Cu 52%, Sr 32%"}, {"frequency_cm-1": 67, "symmetry": "B3g", "relative_intensity": null, "raman_active": true, "kinetic_energy": "Cu 45%, Sr 37%"}, {"frequency_cm-1": 72, "symmetry": "B2g", "relative_intensity": null, "raman_active": true, "kinetic_energy": "Bi 57%, Cu 31%"}, {"frequency_cm-1": 77, "symmetry": "B3u (∥ a)", "relative_intensity": 0, "raman_active": false, "kinetic_energy": "Cu 72%, Sr 16%"}, {"frequency_cm-1": 80, "symmetry": "B1u (∥ c)", "relative_intensity": 0, "raman_active": false, "kinetic_energy": "Cu 61%, Bi 28%"}, {"frequency_cm-1": 81, "symmetry": "Au", "relative_intensity": null, "raman_active": false, "kinetic_energy": "Cu 43%, S 31%, Sr 24%"}, {"frequency_cm-1": 81, "symmetry": "B2g", "relative_intensity": null, "raman_active": true, "kinetic_energy": "Cu 54%, Bi 28%"}, {"frequency_cm-1": 84, "symmetry": "B1g", "relative_intensity": null, "raman_active": true, "kinetic_energy": "Cu 74%, S 24%"}, {"frequency_cm-1": 87, "symmetry": "Ag", "relative_intensity": null, "raman_active": true, "kinetic_energy": "Cu 53%, Sr 17%, S 16%"}, {"frequency_cm-1": 89, "symmetry": "B1g", "relative_intensity": null, "raman_active": true, "kinetic_energy": "Sr 71%, S 28%"}, {"frequency_cm-1": 91, "symmetry": "B1u (∥ c)", "relative_intensity": 8, "raman_active": false, "kinetic_energy": "Sr 60%, Bi 28%"}, {"frequency_cm-1": 95, "symmetry": "B3u (∥ a)", "relative_intensity": 0, "raman_active": false, "kinetic_energy": "Cu 38%, Bi 32%, S 23%"}, {"frequency_cm-1": 97, "symmetry": "Au", "relative_intensity": null, "raman_active": false, "kinetic_energy": "Sr 61%, Cu 33%"}, {"frequency_cm-1": 102, "symmetry": "B1u (∥ c)", "relative_intensity": 0, "raman_active": false, "kinetic_energy": "Cu 59%, Bi 20%"}, {"frequency_cm-1": 103, "symmetry": "B2u (∥ b)", "relative_intensity": 18, "raman_active": false, "kinetic_energy": "Cu 60%, S 30%"}, {"frequency_cm-1": 103, "symmetry": "B2g", "relative_intensity": null, "raman_active": true, "kinetic_energy": "Cu 48%, Sr 26%, S 18%"}, {"frequency_cm-1": 106, "symmetry": "B3u (∥ a)", "relative_intensity": 3, "raman_active": false, "kinetic_energy": "Sr 54%, Cu 29%"}, {"frequency_cm-1": 111, "symmetry": "B3g", "relative_intensity": null, "raman_active": true, "kinetic_energy": "Sr 50%, Cu 26%, S 24%"}, {"frequency_cm-1": 112, "symmetry": "B2g", "relative_intensity": null, "raman_active": true, "kinetic_energy": "Sr 79%"}, {"frequency_cm-1": 115, "symmetry": "Ag", "relative_intensity": null, "raman_active": true, "kinetic_energy": "Sr 62%, Bi 16%"}, {"frequency_cm-1": 121, "symmetry": "Au", "relative_intensity": null, "raman_active": false, "kinetic_energy": "S 80%"}, {"frequency_cm-1": 125, "symmetry": "B1g", "relative_intensity": null, "raman_active": true, "kinetic_energy": "S 64%, Sr 28%"}, {"frequency_cm-1": 127, "symmetry": "B3g", "relative_intensity": null, "raman_active": true, "kinetic_energy": "S 79%"}, {"frequency_cm-1": 128, "symmetry": "B2g", "relative_intensity": null, "raman_active": true, "kinetic_energy": "Sr 50%, Cu 37%"}, {"frequency_cm-1": 131, "symmetry": "Ag", "relative_intensity": null, "raman_active": true, "kinetic_energy": "Sr 57%, Cu 31%"}, {"frequency_cm-1": 132, "symmetry": "B3u (∥ a)", "relative_intensity": 9, "raman_active": false, "kinetic_energy": "Sr 66%, S 17%"}, {"frequency_cm-1": 132, "symmetry": "B2u (∥ b)", "relative_intensity": 100, "raman_active": false, "kinetic_energy": "Sr 50%, S 49%"}, {"frequency_cm-1": 139, "symmetry": "B1u (∥ c)", "relative_intensity": 20, "raman_active": false, "kinetic_energy": "Sr 63%, Cu 27%"}, {"frequency_cm-1": 144, "symmetry": "B1u (∥ c)", "relative_intensity": 70, "raman_active": false, "kinetic_energy": "S 74%", "motion": "stretches Cu–S"}, {"frequency_cm-1": 156, "symmetry": "B3u (∥ a)", "relative_intensity": 35, "raman_active": false, "kinetic_energy": "S 74%"}, {"frequency_cm-1": 170, "symmetry": "Ag", "relative_intensity": null, "raman_active": true, "kinetic_energy": "S 91%"}, {"frequency_cm-1": 180, "symmetry": "B3u (∥ a)", "relative_intensity": 3, "raman_active": false, "kinetic_energy": "S 86%"}, {"frequency_cm-1": 187, "symmetry": "B2g", "relative_intensity": null, "raman_active": true, "kinetic_energy": "S 86%", "motion": "stretches Cu–S"}, {"frequency_cm-1": 199, "symmetry": "Ag", "relative_intensity": null, "raman_active": true, "kinetic_energy": "S 77%"}, {"frequency_cm-1": 200, "symmetry": "B1u (∥ c)", "relative_intensity": 23, "raman_active": false, "kinetic_energy": "S 86%"}, {"frequency_cm-1": 203, "symmetry": "Au", "relative_intensity": null, "raman_active": false, "kinetic_energy": "S 97%"}, {"frequency_cm-1": 203, "symmetry": "B2u (∥ b)", "relative_intensity": 0, "raman_active": false, "kinetic_energy": "S 99%"}, {"frequency_cm-1": 209, "symmetry": "B1g", "relative_intensity": null, "raman_active": true, "kinetic_energy": "S 100%"}, {"frequency_cm-1": 209, "symmetry": "B3u (∥ a)", "relative_intensity": 37, "raman_active": false, "kinetic_energy": "S 69%, Cu 22%", "motion": "stretches Cu–S"}, {"frequency_cm-1": 211, "symmetry": "B3g", "relative_intensity": null, "raman_active": true, "kinetic_energy": "S 96%"}, {"frequency_cm-1": 217, "symmetry": "B2g", "relative_intensity": null, "raman_active": true, "kinetic_energy": "S 88%"}, {"frequency_cm-1": 218, "symmetry": "B1u (∥ c)", "relative_intensity": 0, "raman_active": false, "kinetic_energy": "S 93%"}, {"frequency_cm-1": 220, "symmetry": "Ag", "relative_intensity": null, "raman_active": true, "kinetic_energy": "S 80%", "motion": "stretches Cu–S"}, {"frequency_cm-1": 234, "symmetry": "B1u (∥ c)", "relative_intensity": 0, "raman_active": false, "kinetic_energy": "S 95%"}, {"frequency_cm-1": 239, "symmetry": "B2g", "relative_intensity": null, "raman_active": true, "kinetic_energy": "S 95%"}, {"frequency_cm-1": 247, "symmetry": "Ag", "relative_intensity": null, "raman_active": true, "kinetic_energy": "S 98%"}, {"frequency_cm-1": 253, "symmetry": "B2g", "relative_intensity": null, "raman_active": true, "kinetic_energy": "S 87%"}, {"frequency_cm-1": 261, "symmetry": "B3u (∥ a)", "relative_intensity": 1, "raman_active": false, "kinetic_energy": "S 92%"}, {"frequency_cm-1": 267, "symmetry": "B3u (∥ a)", "relative_intensity": 11, "raman_active": false, "kinetic_energy": "S 96%"}, {"frequency_cm-1": 270, "symmetry": "Ag", "relative_intensity": null, "raman_active": true, "kinetic_energy": "S 96%"}, {"frequency_cm-1": 271, "symmetry": "B2g", "relative_intensity": null, "raman_active": true, "kinetic_energy": "S 95%", "motion": "stretches Cu–S"}, {"frequency_cm-1": 272, "symmetry": "B2u (∥ b)", "relative_intensity": 6, "raman_active": false, "kinetic_energy": "S 85%", "motion": "stretches Cu–S"}, {"frequency_cm-1": 272, "symmetry": "Au", "relative_intensity": null, "raman_active": false, "kinetic_energy": "S 85%", "motion": "stretches Cu–S"}, {"frequency_cm-1": 273, "symmetry": "B3g", "relative_intensity": null, "raman_active": true, "kinetic_energy": "S 85%", "motion": "stretches Cu–S"}, {"frequency_cm-1": 274, "symmetry": "B1g", "relative_intensity": null, "raman_active": true, "kinetic_energy": "S 84%", "motion": "stretches Cu–S"}, {"frequency_cm-1": 275, "symmetry": "B1u (∥ c)", "relative_intensity": 3, "raman_active": false, "kinetic_energy": "S 94%", "motion": "stretches Cu–S"}, {"frequency_cm-1": 285, "symmetry": "Ag", "relative_intensity": null, "raman_active": true, "kinetic_energy": "S 95%"}, {"frequency_cm-1": 286, "symmetry": "B3u (∥ a)", "relative_intensity": 0, "raman_active": false, "kinetic_energy": "S 96%", "motion": "stretches Cu–S"}, {"frequency_cm-1": 286, "symmetry": "B2g", "relative_intensity": null, "raman_active": true, "kinetic_energy": "S 92%"}, {"frequency_cm-1": 298, "symmetry": "B1u (∥ c)", "relative_intensity": 0, "raman_active": false, "kinetic_energy": "S 91%"}]}, "structure": {"cell": {"a": 11.722, "b": 4.022, "c": 11.429}, "sites": [["Sr", "4c", 0.1771, 0.25, 0.0048], ["Bi", "4c", 0.4824, 0.25, 0.8135], ["Cu", "4c", 0.2676, 0.25, 0.2831], ["S", "4c", 0.1261, 0.25, 0.443], ["S", "4c", 0.2869, 0.25, 0.6989], ["S", "4c", 0.4515, 0.25, 0.354]], "relaxed_in": "r²SCAN", "starting_structure": "a guess, made by putting other elements into another crystal's structure, and relaxing or resizing it with learned potentials"}, "ground_state": {"method": "r²SCAN", "program": "dft", "energy_above_hull_meV_per_atom": 0, "magnetic_order": "none"}, "notes_on_the_results": {"notes": ["The Born charges, as means over directions and each element's atoms, are 2.85 for Sr, 4.74 for Bi, 0.65 for Cu and −2.75 for S. A line's dipole needn't follow from the mean Born charges, since their principal values run from 2.37 to 3.51 for Sr, from 3.85 to 5.83 for Bi, from 0.21 to 0.94 for Cu and from −3.80 to −1.55 for S."]}, "run_times": {"this_property": ["r²SCAN DFPT Γ-point phonons, permittivity and Born charges with their ground state (24 atoms, 40 k-points, further k-points of its own for the field's response): 5.2 min on 16 vCPUs (Intel Xeon)."]}}